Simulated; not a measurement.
{"title": "Diffusion of F through Ta₅N₆, as an interstitial", "series": ["F in conducting nitrides, between the sites", "Light impurities in Ta₅N₆, between the sites"], "method": "Plane-wave PAW DFT in VASP 6.6.1, in a neutral periodic cell of the ideal crystal, of fixed size, with no spin–orbit coupling. The supercells have no spin, though PBEsol tested the guest's main structures for a moment. The learned potentials PET-MAD-S 1.6 and PET-OMat-S 1.0 proposed structures and shaped the optimiser's steps, and give none of the values. r²SCAN relaxed them with quicker settings: a coarse 2×2×1 k-mesh, a smearing of 0.2 eV, a cutoff of 400 eV, and softer PAW datasets, some with fewer semicore shells. Those also gave the guest's force constants, by central differences with the host held still. Its final energies are single points at 500 eV, with the recommended or harder datasets, on a 6×6×3 mesh in the coarse mesh's density (Harris's energy), extrapolated from a smearing of 0.1 eV to none. For those each structure was given any symmetry that it had within 0.1 Å, and stretched to those datasets' lattice, which was relaxed at 800 eV. r²SCAN+rVV10, PBEsol and RPBE gave single points at those structures on the coarse mesh, stretched to each one's own lattice (for r²SCAN+rVV10 only to first order, by the pressure), and take r²SCAN's correction for the mesh and its force constants. Each relaxed its own gases and elements.", "search": "Between them the potentials found 38 forms and tried 238 paths. r²SCAN's runs on those that could matter numbered 102 for single points, 5 for relaxations and 12 for searches for saddles. Each new saddle that converged was followed down to its ends. Twenty random cases were searched again, harder and from another seed but with the same potentials. They gave no path that was over 0.02 eV (1%) lower. The guest may push out a host atom that stays near, but the crystal has no other defect. In a real film, grain boundaries are often much faster than the lattice.", "definitions": "A migration barrier is the highest saddle of the lowest path found on which the guest can travel without end in those directions, over its lowest form. Directions are on the conventional cell's three axes. The diffusivity is a lone interstitial's, from harmonic transition-state theory for each hop found, summed over the crystal's network of them. It counts only the guest's own vibrations, and leaves out the host's, tunnelling, recrossing, expansion, melting and changes of phase. The theory fails where a barrier is under a few kT, and an error of 0.1 eV is 0.75 decades at 400 °C. The activation energy and D₀ are those of the tangent to ln D against 1/kT. The permeability is the interstitials' steady flux times a film's thickness, with 1 bar of each named gas on one side and no guest on the other. It assumes a dilute solution, surfaces in equilibrium with the gases, and that no compound of the guest forms, so under a reactive gas it's only a coefficient, to be scaled down to the guest's real activity. A relaxation volume is the defect's swelling of the crystal at a fixed shape: the rise in the cell's pressure times its volume, over the bulk modulus for an even scaling of the perfect crystal. A free crystal's can differ much where the crystal is anisotropic or its atoms shift under pressure, and a small one even in sign. The strain energy is roughly what the even swelling would release, and hasn't been taken off.", "known_errors": "We found no sound measurement for this sort of guest and host, so these values are unchecked. In tests, a still finer mesh moved barriers by up to 0.04 eV (3%) in eight cases, harder datasets at 600 eV by up to 0.01 eV (1%) in six, and a self-consistent density by as much in five. The fine mesh's own correction can be 0.2 eV (about 10%), so the path that the coarse one chose may not be quite the lowest. The cell's size wasn't tested. Relaxation volumes come from the coarse mesh, and were up to 12% off for five interstitials, and probably about 20% for copper's vacancy, though one doubtful test gave 50%. A hop that seemed to lie well under the highest had only one single point, which can miss its top.", "doubts": ["Some of these results are doubtful; see the notes after them."], "host": {"name": "Ta₅N₆", "structure": "Nb₅N₆ type, with ordered metal vacancies", "space_group": "P6_3/mcm (193)", "r²SCAN lattice constants, Å": [5.192, 5.192, 10.434], "r²SCAN bulk modulus, under a uniform stretch with no relaxation, GPa": 341, "supercell": "176 sites, about 10 Å or more from their images", "formation energy, eV per atom": {"r²SCAN": -1.28, "r²SCAN+rVV10": -1.35, "PBEsol": -1.3, "RPBE": -0.93}, "r²SCAN mean Bader charges, e": {"Ta": 1.99, "N": -1.66}}, "traps": "In r²SCAN, the N vacancy binds this guest by 2.67 eV. With vacancies in equilibrium, r²SCAN has at most about 10^-1 of the guests as interstitials at 400 °C. So a measured diffusivity would be that much lower, unless the guest moves faster with vacancies, which wasn't calculated. Such traps lower the effective diffusivity, but not the steady permeation by interstitials.", "values": {"migration barrier along [0 0 1], eV": {"static": {"r²SCAN": 2.44, "r²SCAN+rVV10": 2.51, "PBEsol": 2.39, "RPBE": 2.25}, "with zero-point energies": {"r²SCAN": 2.47, "r²SCAN+rVV10": 2.54, "PBEsol": 2.42, "RPBE": 2.27}}, "diffusivity in the fastest direction": {"direction, in r²SCAN at 400 °C": "along [0 0 1]", "log₁₀ D, with D in m²/s": {"100 °C": {"r²SCAN": -40.1, "r²SCAN+rVV10": -41.0, "PBEsol": -39.4, "RPBE": -37.4}, "400 °C": {"r²SCAN": -25.3, "r²SCAN+rVV10": -25.8, "PBEsol": -24.9, "RPBE": -23.8}, "800 °C": {"r²SCAN": -18.4, "r²SCAN+rVV10": -18.7, "PBEsol": -18.2, "RPBE": -17.5}}, "activation energy at 400 °C, eV": {"r²SCAN": 2.46, "r²SCAN+rVV10": 2.53, "PBEsol": 2.41, "RPBE": 2.26}, "log₁₀ D₀ at 400 °C, with D₀ in m²/s": {"r²SCAN": -6.9, "r²SCAN+rVV10": -6.9, "PBEsol": -6.9, "RPBE": -6.9}}, "log₁₀ of the permeability in the fastest direction, in atoms m⁻¹ s⁻¹": {"under F₂": {"100 °C": {"r²SCAN": -11.9, "r²SCAN+rVV10": -11.4, "PBEsol": -18.1, "RPBE": -19.1}, "400 °C": {"r²SCAN": 1.2, "r²SCAN+rVV10": 1.4, "PBEsol": -2.3, "RPBE": -2.8}, "800 °C": {"r²SCAN": 7.3, "r²SCAN+rVV10": 7.4, "PBEsol": 5.1, "RPBE": 4.8}}, "under HF and H₂": {"100 °C": {"r²SCAN": -49.3, "r²SCAN+rVV10": -48.8, "PBEsol": -55.2, "RPBE": -54.8}, "400 °C": {"r²SCAN": -19.7, "r²SCAN+rVV10": -19.4, "PBEsol": -23.0, "RPBE": -22.8}, "800 °C": {"r²SCAN": -5.9, "r²SCAN+rVV10": -5.8, "PBEsol": -8.0, "RPBE": -7.9}}}}, "the lowest form, in r²SCAN": {"form": "The guest lies 1.75 Å from the nearest site, which is one of N.", "guest's nearest atoms' distances, Å": {"N": [2.12, 2.22, 2.22, 2.57, 2.57, 2.72], "Ta": [2.21, 2.21]}, "guest's Bader charge, e": -0.74, "guest's Bader volume, Å³": 8.8, "quanta of the guest's vibrations, meV": [37, 48, 60], "relaxation volume, Å³": 6.8, "strain energy of the fixed cell, eV": 0.03, "atoms around the guest (x y z from it, Å)": "N 0.69 1.19 1.62; Ta 2.07 0.76 0.07; Ta -0.38 2.18 0.07; N 1.60 -0.62 -1.41; N -1.34 1.07 -1.41; N -2.13 -0.53 1.34; N 0.60 -2.11 1.34; N -1.21 -2.10 -1.23; Ta 0.51 0.88 -2.62; N 1.34 2.31 -1.25; Ta -2.92 0.99 0.05; Ta 2.32 -2.03 0.05; Ta 1.38 -0.52 2.73; Ta -1.15 0.94 2.73; Ta -2.02 -0.57 -2.59; Ta 0.52 -2.03 -2.59; N 3.11 -0.55 1.39; N -2.03 2.42 1.39"}, "the highest saddle for travel along [0 0 1], in r²SCAN": {"on a hop in which": "the guest moves 5.35 Å", "form": "The guest lies 1.68 Å from the nearest site, which is one of Ta.", "guest's nearest atoms' distances, Å": {"Ta": [1.91, 1.91, 1.91], "N": [2.31, 2.31, 2.31, 2.31, 2.31, 2.31]}, "guest's Bader charge, e": -0.72, "guest's Bader volume, Å³": 6.8, "quanta of the guest's vibrations across the path, meV": [98, 98], "relaxation volume, Å³": 11.2, "strain energy of the fixed cell, eV": 0.07, "atoms around the guest (x y z from it, Å)": "Ta -1.91 0.00 0.00; Ta 0.96 1.65 0.00; Ta 0.96 -1.65 0.00; N 1.87 0.00 -1.35; N -0.94 1.62 -1.35; N -0.94 -1.62 -1.35; N 1.87 0.00 1.35; N -0.94 1.62 1.35; N -0.94 -1.62 1.35"}, "the highest saddle for travel in all three dimensions, in r²SCAN": {"on a hop in which": "an atom of Ta moves 1.49 Å and the guest moves 1.02 Å", "form": "The guest is on a site of Ta, 0.34 Å from its centre. An atom of Ta (1.9 Å from the guest) lies off the sites, or shares one.", "guest's nearest atoms' distances, Å": {"Ta": [1.9, 2.18], "N": [2.19, 2.19, 2.27, 2.4]}, "guest's Bader charge, e": -0.72, "guest's Bader volume, Å³": 8.5, "quanta of the guest's vibrations, meV": [41, 52, 75], "relaxation volume, Å³": 16.5, "strain energy of the fixed cell, eV": 0.15, "atoms around the guest (x y z from it, Å)": "Ta 0.53 1.80 -0.29; Ta 0.09 -2.17 -0.05; N -0.83 -1.28 -1.57; N 1.00 -1.29 1.47; N -1.75 0.39 1.40; N 1.79 0.58 -1.49; N -1.00 1.85 -1.55; N 1.07 1.84 1.55; Ta -0.83 -1.15 2.63; Ta -2.54 1.62 0.04; Ta 0.97 -1.15 -2.74; Ta -1.70 0.27 -2.77; Ta 1.85 0.26 2.68; N -1.57 -2.67 1.22; Ta -0.78 1.87 2.66; N 1.72 -2.67 -1.31"}, "path": {"about": "These hops can be repeated without end, with any steps between forms that differ by under 0.35 Å, which are taken to have no barrier and aren't listed. Energies here are r²SCAN's with the quicker settings, which can be 0.1 eV or more off, over form A, which is the lowest. A form with no energy wasn't fully relaxed in DFT, and its shape may be a learned potential's.", "forms": {"A": {"energy, eV": 0.0, "form": "The guest lies 1.75 Å from the nearest site, which is one of N.", "guest's nearest atoms' distances, Å": {"N": [2.12, 2.22, 2.22, 2.57, 2.57, 2.72], "Ta": [2.21, 2.21]}}}, "hops": [{"from": "A", "to": "A", "in which": "the guest moves 5.35 Å", "top, eV": 2.38}]}, "notes_on_the_results": {"doubts": ["In r²SCAN, vacancies of all its elements, in the crystal's own proportions, cost only 0.01 eV each. So the real crystal is probably full of them, and the ideal one may describe it poorly.", "At a limiting saddle it's mostly the host's atoms that move, so its prefactor assumes a quantum of 20 meV for them."]}, "run_times": ["a perfect crystal, relaxed in r²SCAN in VASP, 3 runs (1 to 22 atoms): 60 to 2,534 s each on 32 vCPUs (AMD EPYC).", "a perfect crystal, relaxed in PBEsol in VASP, 2 runs (1 to 22 atoms): 65 to 674 s each on 32 vCPUs (AMD EPYC, Intel Xeon).", "a perfect crystal, relaxed in RPBE in VASP, 2 runs (1 to 22 atoms): 53 to 767 s each on 32 vCPUs (AMD EPYC, Intel Xeon).", "a perfect crystal, relaxed in r²SCAN+rVV10 in VASP, 2 runs (1 to 22 atoms): 73 to 1,113 s each on 32 vCPUs (AMD EPYC).", "a reference gas, relaxed in r²SCAN in VASP, with its vibrations, 4 runs (2 atoms): 197 to 355 s each on 16 vCPUs (AMD EPYC, Intel Xeon).", "a reference gas, relaxed in PBEsol in VASP, with its vibrations, 4 runs (2 atoms): 131 to 195 s each on 16 vCPUs (AMD EPYC, Intel Xeon).", "a reference gas, relaxed in RPBE in VASP, with its vibrations, 4 runs (2 atoms): 90 to 185 s each on 16 vCPUs (AMD EPYC).", "a reference gas, relaxed in r²SCAN+rVV10 in VASP, with its vibrations, 4 runs (2 atoms): 550 to 1,448 s each on 16 vCPUs (AMD EPYC).", "single points in r²SCAN and r²SCAN+rVV10 in VASP, with Bader charges by critic2, and r²SCAN's levels on the fine mesh, 6 runs (176 to 177 atoms): 5,365 to 13,615 s each on 32 vCPUs (Intel Xeon).", "a PBEsol single point in VASP, on the coarse mesh, 6 runs (176 to 177 atoms): 1,021 to 1,447 s each on 16 vCPUs (AMD EPYC, Intel Xeon).", "a RPBE single point in VASP, on the coarse mesh, 6 runs (176 to 177 atoms): 991 to 1,514 s each on 16 vCPUs (AMD EPYC, Intel Xeon).", "a search for forms and paths with the learned potential PET-MAD-S 1.6, which only proposes structures (177 atoms): 1,805 s on 8 vCPUs (AMD EPYC).", "a search for forms and paths with the learned potential PET-OMat-S 1.0, which only proposes structures (177 atoms): 4,366 s on 8 vCPUs (AMD EPYC).", "the choice of the next runs, with any further paths from the learned potential PET-MAD-S 1.6, 18 runs: 3 to 899 s each on 4 vCPUs (AMD EPYC, Intel Xeon).", "a r²SCAN single point in VASP, to screen a proposed structure, 102 runs (177 atoms): 689 to 2,114 s each on 16 vCPUs (AMD EPYC, Intel Xeon).", "a r²SCAN relaxation in VASP, with the guest's force constants, 5 runs (177 atoms): 2,368 to 17,303 s each on 32 vCPUs (AMD EPYC, Intel Xeon).", "a r²SCAN search for a saddle in VASP, with the guest's force constants and a descent to its ends, 10 runs (177 atoms): 1,802 to 9,993 s each on 32 vCPUs (AMD EPYC, Intel Xeon).", "a r²SCAN search for a saddle in VASP, from an elastic band, with the guest's force constants and a descent to its ends, 2 runs (177 atoms): 3,847 to 11,818 s each on 32 vCPUs (AMD EPYC).", "PBEsol single points in VASP, with and without spin, 2 runs (177 atoms): 2,241 to 2,463 s each on 16 vCPUs (Intel Xeon)."]}